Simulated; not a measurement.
{"formula": "La2Mn12GaGe11", "space_group": "Cm", "property": "magnetic ground state among collinear orders", "method": {"name": "r²SCAN", "program": "dft", "known_error": "On metals of V to Ni other than oxides and halides in our tests, it told rightly whether a magnet has a net moment or is an antiferromagnet in 82 of 96, made strong magnets' net moments 14% too large on average, and gave moments to 13 of 22 that have no magnetic order. Its competing phases and elements may have used any of our builds. Put on one zero, their energies agreed within 0.13 meV per atom in nine of ten, but about one magnetic run in fifty ended in another state."}, "notes": ["The moments are spins alone, and a site's is that within a sphere whose radius is about 0.4 of its atom's shortest bond.", "A label such as Mn4 counts that element's sites, in the structure's order.", "Plain r²SCAN's moments in the antiferromagnetic metals that we tested were about right where the measured ones are large, but 1 to 2 μB too high where those are about 2 μB or less. Plain r²SCAN also gives moments, small or large, to many metals that have no magnetic order.", "r²SCAN's large moments on Mn made several metals' volumes over 5% too large in our tests."], "caution": "Some of these results are doubtful; see the notes after them.", "structure": {"cell": {"a": 9.53, "b": 5.528, "c": 16.438, "beta": 90.06}, "sites": [["La", "2a", 0, 0, 0], ["La", "2a", 0.001, 0, 0.4992], ["Mn", "2a", 0.4985, 0, 0.1299], ["Mn", "2a", 0.498, 0, 0.8667], ["Mn", "2a", 0.4989, 0, 0.3678], ["Mn", "2a", 0.499, 0, 0.6274], ["Mn", "4b", 0.2497, 0.2496, 0.1244], ["Mn", "4b", 0.2502, 0.2499, 0.3731], ["Mn", "4b", 0.25, 0.25, 0.873], ["Mn", "4b", 0.2513, 0.2501, 0.6221], ["Ga", "2a", 0.0026, 0, 0.6768], ["Ge", "2a", 0.0035, 0, 0.1751], ["Ge", "2a", 0.0037, 0, 0.3237], ["Ge", "2a", 0.0042, 0, 0.8245], ["Ge", "2a", 0.3205, 0, 0.7466], ["Ge", "2a", 0.3221, 0, 0.2488], ["Ge", "2a", 0.3352, 0, 0.4979], ["Ge", "2a", 0.3351, 0, 0.9992], ["Ge", "2a", 0.6619, 0, 0.9993], ["Ge", "2a", 0.6628, 0, 0.4982], ["Ge", "2a", 0.6752, 0, 0.2488], ["Ge", "2a", 0.6751, 0, 0.7462]], "relaxed_in": "r²SCAN", "starting_structure": "a guess, made by putting other elements into another crystal's structure, and relaxing or resizing it with learned potentials"}, "values": {"magnetic_order": "antiferromagnetic", "kind_of_order_is_decided_in_this_method": true, "net_moment_μB_per_formula_unit": 0.0, "site_moments_μB": {"Mn4": [3.54, -3.54], "Mn8": [3.37, -3.37], "Mn2": [3.61, -3.61], "Mn7": [3.46, -3.46], "Mn1": [3.55, -3.55], "Mn5": [3.39, -3.39], "Mn3": [3.55, -3.55], "Mn6": [3.39, -3.39], "Ge4": [0.06, -0.06], "Ge11": [0.16, -0.16], "Ge7": [0.08, -0.08], "Ge8": [0.16, -0.16], "Ge5": [0.06, -0.06], "Ge10": [0.16, -0.16], "Ge6": [0.09, -0.09], "Ge9": [0.16, -0.16]}, "list_of_orders": [{"order": "the ground state's order (spins opposed in 1/3 of the Mn–Mn pairs at 2.80 Å and none at 3.96 Å)", "energy_meV_per_magnetic_atom": -15.9}, {"order": "parallel spins", "energy_meV_per_magnetic_atom": 0}, {"order": "spins opposed in 2/3 of the Mn–Mn pairs at 2.80 Å and none at 3.96 Å", "energy_meV_per_magnetic_atom": 4.6}, {"order": "spins opposed in 1/6 of the Mn–Mn pairs at 2.80 Å and none at 3.96 Å", "energy_meV_per_magnetic_atom": 5.7}]}, "ground_state": {"method": "r²SCAN", "program": "dft", "energy_above_hull_meV_per_atom": 106}, "notes_on_the_results": {"notes": ["By their coarse meshes of k-points, the list's energies can be several meV off.", "The crystal's structure is within 0.1 Å of space group Cmm2.", "The crystal's relaxation began in space group P6mm with 26 atoms in the primitive cell, and didn't keep that symmetry.", "Spins are opposed in all of the Mn4–Mn8 pairs at 2.74 Å and in all of the Mn2–Mn7 pairs at 2.74 Å. The spins form (100) layers 2.4 Å apart, two up and two down.", "This is the lowest state found from 27 collinear starts. The list's distances and energies, per Mn, are from rougher runs with fewer k-points, on the structure relaxed from parallel spins. With the two compared states relaxed and with the full k-points, this state lies 28 meV per Mn below parallel spins. The list leaves out further states, from +8.9 up."]}}